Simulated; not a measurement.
{"formula": "V4CrFe", "space_group": "C2/m", "property": "plasma frequency and Fermi velocity", "method": {"name": "r²SCAN", "program": "The DFT code and BoltzTraP2 26.3.1", "known_error": "In our tests on 28 metals, its plasma frequencies missed the measured ones by 13% in the median and were mostly too high, most of all in the magnets Fe and FeSn, at 1.7 and 2.6 times the measured."}, "notes": ["BoltzTraP2 interpolated the bands from 2748 irreducible k-points. The sums over the Fermi surface are at 300 K, without spin–orbit coupling. The plasma frequency is Drude's, unscreened. All electrons are taken to have one mean free path λ, which isn't calculated. Correlations that make electrons heavier are left out.", "These are the figures of the magnetic order that is given, and can change much with that order.", "The remaining notes are on the crystal's structure and ground state.", "r²SCAN can give a metal moments that are too large, or that the real one lacks, and can choose the wrong order."], "caution": "The crystal's structure or ground state is in some doubt; see the notes after the results.", "structure": {"cell": {"a": 9.303, "b": 2.923, "c": 5.802, "beta": 108.2}, "sites": [["V", "4i", 0.3368, 0, 0.6692], ["V", "4i", 0.3389, 0, 0.1683], ["Cr", "2a", 0, 0, 0], ["Fe", "2c", 0, 0, 0.5]], "relaxed_in": "r²SCAN", "starting_structure": "a guess, made by putting other elements into another crystal's structure, and relaxing or resizing it with learned potentials"}, "values": {"plasma_frequency_eV": 4.76, "rms_fermi_velocity_1e5_m_per_s": 4.46, "resistivity_times_mean_free_path_1e-16_ohm_m2": 10.2, "lowest_plasma_frequency_eV": 3.56, "highest_plasma_frequency_eV": 5.33, "resistivity_times_mean_free_path_along_best_axis_1e-16_ohm_m2": 8.24, "resistivity_times_mean_free_path_along_worst_axis_1e-16_ohm_m2": 17.9}, "ground_state": {"method": "r²SCAN", "program": "dft", "energy_above_hull_meV_per_atom": 0, "magnetic_order": "antiferromagnetic", "kind_of_order_is_decided_in_this_method": false}, "notes_on_the_results": {"notes": ["The plasma frequency is 5.33 eV along c, 5.17 along b and 3.56 normal to the bc plane, with a root mean square of 4.76. On their own k-mesh, these sums have 0.54 states per eV and atom at the Fermi level.", "The resistivity times λ is 8.24 × 10⁻¹⁶ Ω m² along c, 8.58 along b and 17.9 normal to the bc plane, with a harmonic mean of 10.2.", "The remaining notes are on the crystal's structure and ground state.", "The magnetic order is undecided, since the lowest states are too close to rank with confidence."]}, "run_times": {"this_property": ["r²SCAN single point with band energies, 12 runs (12 atoms, 576 k-points, spin-polarised): from 37 s (bands at 140 k-points) to 78 s (bands at 320 k-points) on 16 vCPUs (AMD EPYC), summing to 12 min.", "BoltzTraP2, band interpolation and Boltzmann transport, 4 runs (12 atoms, 26 bands): from 5 s (372 irreducible k-points) to 40 s (2,748 irreducible k-points) on 4 vCPUs (AMD EPYC), summing to 61 s.", "Together these used 3.1 vCPU-hours."]}}